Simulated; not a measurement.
{"material": "P6₃/mmc RhTe(10-10) on Fd-3m Si(100)", "family": "metals on semiconductors and insulators", "design": {"substrate": "Si", "film": "RhTe", "fit": 1}, "method": "One abrupt interface between two stoichiometric slabs in vacuum, at 0 K, with the film strained to the substrate. Indices are on the axes of each space group's standard setting. Each crystal was relaxed beforehand in r²SCAN+rVV10 in VASP. The learned potential PET-MAD ranked its faces and endings, and with D3 chose the arrangement, and but for magnetic metals and some other magnets set the film's thinning and inner displacements and each slab's far face, which DFT holds as they are. r²SCAN+rVV10 in our DFT code (PAW, 480 eV, dipole correction) relaxed up to 6 Å on each side of the interface, and the same atoms of each slab alone, for up to three pairs of endings. The values are those of the pair with the highest work of separation less the cost of its two cuts, which is the potential's less what the bare slabs gain in DFT. A further search with PET-MAD and D3 then tried the film's other turns and mirror images, with the endings that had ranked first. The best placing of each was relaxed in the same way. They're ranked against single points of the first search's leading pair on that build. Another orientation is ranked by its joined cell's energy, as far as that holds with and without the change in the bare film's. A lead of under 0.05 J/m² counts as a tie, or under 0.2 where a cell has rearranged. Band edges are those of the unstrained bulk crystals in HSE06, plus any spin–orbit shift, lined up by the atoms' potentials in each slab's middle, and followed to the interface along any field there.", "check_against_measurements": {"summary": "The barriers were compared with published measurements on 249 pairs, whatever face was measured and with a pair's two barriers related by its measured gap, and were 0.45 eV off for electrons and 0.53 for holes (root mean square), with the largest misses on wide gaps. Their differences between two substrates under one metal beat predicting none, though for electrons only narrowly without the gaps of over 5 eV, but those between two metals on one substrate didn't: they were 0.44 eV off against 0.38, though 70% of those measured at 0.2 eV or more had the right sign. The works were compared with those of 62 pairs, mostly from liquid drops on ceramics or glass and then raised by 28% (the median by which the solid metals' calculated surface energies exceed their liquids' measured surface tensions), and were 0.76 J/m² too high on average, most of all on nitrides, SiC and diamond, and their differences were worse than predicting none (1.04 against 0.54 J/m²). The dipole is unchecked. Where two metals' barriers were calculated to differ by 0.65 eV or more, the measured difference was typically a third of that, so a ranking of metals is the calculation's, and may not hold in real contacts. The 25 electron barriers that were calculated at 0.6 eV or less, with 1.5 eV or more for holes, were 0.5 eV too low on average. About a fifth of the library was added after this comparison: most of its magnets, ordered alloys and semimetals, every crystal of over 24 atoms, and those with Pr, Nd or a noble gas. Eleven electron barriers with those metals, seven of them Cr's, were then 0.77 eV off, or 0.43 without Cr on BN, which was 2.2 eV too low. Three more were stopped unfinished.", "properties": {"electron barrier": {"bar": "missed, with an error in a change of substrate of 0.63 eV, against a bar of 0.40 and 1.31 for predicting no change", "least_change_taken_as_resolved": "0.65 eV"}, "hole barrier": {"bar": "missed, with an error in a change of substrate of 0.80 eV, against a bar of 0.40 and 1.71 for predicting no change", "least_change_taken_as_resolved": "0.8 eV"}}, "failed": {"a barrier's change between two metals on one substrate": "an error of 0.44 eV, against a bar of 0.40 and 0.38 for predicting no change", "work of separation": "an error in a change of 1.04 J/m², against a bar of 0.45 and 0.54 for predicting no change"}}, "known_limit": "Against measurements of liquid metals on crystals with a gap, this method's works of separation did worse than predicting no change. They are those of ideal, clean faces, and can be many times the measured ones, above all on diamond, SiC and nitrides. Our DFT code often warns that a k-mesh, which is shifted off Γ, lacks the crystal's symmetry. For 107 bulk crystals with that warning, the HSE06 gaps were within 0.1 eV of VASP's. Its effect on the slabs is untested.", "warnings": ["Nothing tests how far the two crystals would react in time, or whether this interface could be grown. Other faces, endings or oxygen contents can give very different values."], "caution": "Some of these results are doubtful; see the notes after them.", "substrate": {"formula": "Si", "space_group": "Fd-3m", "lattice_lengths_A": [5.431, 5.431, 5.431], "face": "(100)", "cells_in_the_ending": 1, "outer_planes_before_relaxing": "Si, Si at 1.4 Å, Si at 2.7 Å", "hse06_gap_eV": 1.12, "r2scan_rvv10_gap_without_spin_orbit_coupling_eV": 0.73, "spin_orbit_coupling_included": false, "bare_ionisation_energy_eV": null, "bare_electron_affinity_eV": null}, "film": {"formula": "RhTe", "space_group": "P6_3/mmc", "lattice_lengths_A": [4.006, 4.006, 5.693], "face": "(10-10)", "cells_in_the_ending": 1, "outer_planes_before_relaxing": "Te, Rh₂ at 1.2 Å, Te at 2.3 Å", "on_the_relaxed_bare_face": "each element's outermost atom lies at a depth of 0.0 Å for Te and 1.3 Å for Rh", "note": "The lattice lengths are the unstrained crystal's, and the bare levels the strained film's.", "bare_work_function_eV": 4.82}, "fit": "2 cells of RhTe(10-10) on 3 of Si(100), with [1-210] along [01-1], in 44.2 Å² and 89 atoms; the film is strained by +1.2% and −4.1% in the plane and +2.1% along its normal", "values": {"electron_barrier_eV": 0.86, "hole_barrier_eV": 0.25, "work_of_separation_J_per_m2": null, "shortest_distance_across_A": 2.41, "interface_dipole_eV": null}, "standard_errors": {"electron_barrier_eV": 0.2, "hole_barrier_eV": 0.2, "interface_dipole_eV": null}, "definitions": {"electron_barrier_eV": "The substrate's conduction edge less the Fermi level.", "hole_barrier_eV": "The Fermi level less the substrate's valence edge.", "work_of_separation_J_per_m2": "The energy to part the interface into two relaxed slabs, with the film still strained.", "shortest_distance_across_A": "The shortest distance between an atom of the substrate and one of the film.", "interface_dipole_eV": "How far joining raises the film's levels against the substrate's, from where a common vacuum level puts them.", "standard_errors": "Rough allowances for tied endings, a field in a slab, charge in r²SCAN's bands or a semimetal's gap on the k-mesh. They aren't statistical, and leave out the method's own error."}, "search": ["Si ends, before relaxing and in one cell of its face, in Si, Si at 1.4 Å, Si at 2.7 Å", "RhTe ends, before relaxing and in one cell of its face, in Te, Rh₂ at 1.2 Å, Te at 2.3 Å", "the far face of Si, away from the interface, is capped with hydrogen, which the count of atoms includes"], "other_endings": null, "bonding": "shortest distance across 2.41 Å (Rh–Si, the film's atom first); contacts within 1.17 times their covalent radii and 0.7 Å of both atoms' shortest: Rh–Si 9.0 per nm² at 2.41–2.43 Å", "structure": {"cell_A": [[0.0, 3.84, 0.0], [-11.521, 0.0, 0.0], [0.0, 0.0, 50.4]], "symbols": "Si Si Si Si Si Si Si Si Si Si Si Si Si Si Si Si Si H H Si Si Si Si Si Si Si Si Si Si Si Si Si Si Si Si Si H H Si Si Si Si Si Si Si Si Si Si Si Si Si Si Si Si Si H H Te Rh Rh Te Te Rh Rh Te Te Rh Rh Te Te Rh Rh Te Te Rh Rh Te Te Rh Rh Te Te Rh Rh Te Te Rh Rh Te", "substrate_atoms": 57, "positions_from_the_learned_potential_A": [[-5.76, 2.22, 7.99], [-7.68, 1.9, 9.29], [-7.68, 3.82, 10.64], [-5.76, 0.0, 12.0], [-5.76, 1.92, 13.35], [-7.68, 1.92, 14.71], [-7.68, -0.0, 16.07], [-5.76, -0.0, 17.43], [-5.76, 1.92, 18.78], [-7.68, 1.92, 20.14], [-7.68, -0.0, 21.5], [-5.76, -0.0, 22.86], [-5.76, 1.92, 24.21], [-7.67, 1.92, 25.63], [-7.64, 3.83, 27.05], [-5.76, 3.83, 28.56], [-5.76, 1.91, 30.02], [-5.77, 3.69, 7.77], [-5.76, 1.66, 6.62], [-1.92, 2.22, 7.99], [-3.84, 1.9, 9.29], [-3.84, 3.82, 10.64], [-1.92, 0.0, 12.0], [-1.92, 1.92, 13.35], [-3.84, 1.92, 14.71], [-3.84, -0.0, 16.07], [-1.92, -0.0, 17.43], [-1.92, 1.92, 18.78], [-3.84, 1.92, 20.14], [-3.84, -0.0, 21.5], [-1.92, -0.0, 22.86], [-1.92, 1.92, 24.21], [-3.85, 1.92, 25.63], [-3.88, 3.84, 27.05], [-1.81, 3.83, 28.19], [-1.16, 1.91, 29.42], [-1.93, 3.69, 7.77], [-1.92, 1.66, 6.62], [-9.6, 2.22, 7.99], [-0.0, 1.9, 9.29], [-11.52, 3.82, 10.64], [-9.6, 0.0, 12.0], [-9.6, 1.92, 13.35], [-11.52, 1.92, 14.71], [0.0, 0.0, 16.07], [-9.6, -0.0, 17.43], [-9.6, 1.92, 18.78], [-11.52, 1.92, 20.14], [-11.52, -0.0, 21.5], [-9.6, -0.0, 22.86], [-9.6, 1.92, 24.21], [-0.0, 1.92, 25.46], [-0.0, 0.0, 26.73], [-9.71, 3.83, 28.19], [-10.37, 1.91, 29.42], [-9.61, 3.69, 7.77], [-9.6, 1.66, 6.62], [-0.01, 1.91, 43.78], [-10.15, 3.83, 42.48], [-1.38, 3.83, 42.48], [-2.88, 1.91, 41.45], [-0.0, 3.83, 40.25], [-10.08, 1.91, 39.09], [-1.45, 1.91, 39.09], [-2.88, 3.83, 37.84], [-0.0, 1.91, 36.75], [-10.11, 3.83, 35.51], [-1.43, 3.83, 35.51], [-2.84, 1.91, 34.33], [-11.52, 3.83, 33.05], [-10.04, 1.91, 31.78], [-1.48, 1.91, 31.78], [-3.06, 3.83, 30.84], [-5.77, 1.91, 43.78], [-4.39, 3.83, 42.48], [-7.14, 3.83, 42.48], [-8.64, 1.91, 41.45], [-5.76, 3.83, 40.25], [-4.32, 1.91, 39.09], [-7.21, 1.91, 39.09], [-8.64, 3.83, 37.84], [-5.76, 1.91, 36.75], [-4.31, 3.83, 35.56], [-7.22, 3.83, 35.56], [-8.68, 1.91, 34.33], [-5.76, 3.83, 33.29], [-4.39, 1.91, 32.0], [-7.14, 1.91, 32.0], [-8.46, 3.83, 30.84]], "relaxed_positions_A": [[-5.76, 2.22, 7.99], [-7.68, 1.9, 9.29], [-7.68, 3.82, 10.64], [-5.76, 0.0, 12.0], [-5.76, 1.92, 13.35], [-7.68, 1.92, 14.71], [-7.68, 0.0, 16.07], [-5.76, 0.0, 17.43], [-5.76, 1.92, 18.78], [-7.68, 1.92, 20.14], [-7.68, 0.0, 21.5], [-5.76, 0.0, 22.86], [-5.76, 1.92, 24.21], [-7.66, 1.92, 25.63], [-7.64, 3.84, 27.04], [-5.76, 3.84, 28.57], [-5.76, 1.92, 30.05], [-5.77, 3.69, 7.77], [-5.76, 1.66, 6.62], [-1.92, 2.22, 7.99], [-3.84, 1.9, 9.29], [-3.84, 3.82, 10.64], [-1.92, 0.0, 12.0], [-1.92, 1.92, 13.35], [-3.84, 1.92, 14.71], [-3.84, 0.0, 16.07], [-1.92, 0.0, 17.43], [-1.92, 1.92, 18.78], [-3.84, 1.92, 20.14], [-3.84, 0.0, 21.5], [-1.92, 0.0, 22.86], [-1.92, 1.92, 24.21], [-3.86, 1.92, 25.64], [-3.88, 3.84, 27.05], [-1.82, 3.84, 28.21], [-1.15, 1.92, 29.44], [-1.93, 3.69, 7.77], [-1.92, 1.66, 6.62], [-9.6, 2.22, 7.99], [-0.0, 1.9, 9.29], [-11.52, 3.82, 10.64], [-9.6, 0.0, 12.0], [-9.6, 1.92, 13.35], [-11.52, 1.92, 14.71], [0.0, 0.0, 16.07], [-9.6, 0.0, 17.43], [-9.6, 1.92, 18.78], [-11.52, 1.92, 20.14], [-11.52, 0.0, 21.5], [-9.6, 0.0, 22.86], [-9.6, 1.92, 24.21], [-0.0, 1.92, 25.47], [-0.0, -0.0, 26.74], [-9.7, 3.84, 28.2], [-10.37, 1.92, 29.44], [-9.61, 3.69, 7.77], [-9.6, 1.66, 6.62], [-0.01, 1.91, 43.81], [-10.14, 3.83, 42.5], [-1.38, 3.83, 42.5], [-2.88, 1.91, 41.47], [-0.0, 3.83, 40.27], [-10.08, 1.91, 39.11], [-1.45, 1.91, 39.11], [-2.88, 3.83, 37.87], [-0.0, 1.91, 36.77], [-10.1, 3.83, 35.55], [-1.43, 3.83, 35.55], [-2.83, 1.91, 34.36], [-11.52, 3.84, 33.02], [-10.01, 1.92, 31.83], [-1.51, 1.92, 31.83], [-3.1, 3.84, 30.85], [-5.77, 1.91, 43.81], [-4.38, 3.83, 42.5], [-7.14, 3.83, 42.5], [-8.64, 1.91, 41.47], [-5.76, 3.83, 40.27], [-4.32, 1.91, 39.11], [-7.21, 1.91, 39.11], [-8.64, 3.83, 37.87], [-5.76, 1.91, 36.77], [-4.3, 3.83, 35.58], [-7.23, 3.83, 35.58], [-8.7, 1.91, 34.36], [-5.76, 3.83, 33.33], [-4.4, 1.92, 32.06], [-7.12, 1.92, 32.06], [-8.42, 3.84, 30.85]], "largest_force_eV_per_A": 0.014}, "notes_on_the_results": {"warnings": ["Alone, the slab of Si has states deep in its gap, as a face that isn't fully reconstructed does. Its bare levels, the dipole and the work may therefore be far from a real surface's, and so may the line-up where the crystals hardly bond.", "The Fermi level has reached r²SCAN's own valence band, whose carriers hold it back, so the barriers are less sure. The edges are read just behind the relaxed atoms.", "Alone, the slab of Si has rearranged, moving an atom of Si by 1.3 Å, much as in the joined cell. Its bare levels are that slab's, and the work is measured against it.", "The comparison with measurements was made on an earlier build than this pair's runs, and wasn't repeated on theirs."], "why_null": "Values of bare_ionisation_energy_eV, bare_electron_affinity_eV, work_of_separation_J_per_m2, interface_dipole_eV and other_endings that aren't known to be sound are left out."}, "run_times": ["structure search with the learned potential PET-MAD and D3 (89 atoms): 179 s on 16 vCPUs (AMD EPYC).", "r²SCAN+rVV10 potentials and edges of a bulk crystal in our DFT code (2 atoms): 5 s on 16 vCPUs (Intel Xeon).", "HSE06 band edges of a bulk crystal in our DFT code (2 atoms): 6 s on 16 vCPUs (Intel Xeon).", "r²SCAN+rVV10 relaxation of a slab in our DFT code, 3 runs (32 to 89 atoms): 33 to 344 s each on 16 vCPUs (AMD EPYC).", "r²SCAN+rVV10 single point of a slab in our DFT code, 3 runs (32 to 89 atoms): 32 to 230 s each on 16 vCPUs (AMD EPYC, Intel Xeon).", "structure search with the learned potential PET-MAD and D3 (89 atoms): 199 s on 16 vCPUs (Intel Xeon).", "r²SCAN+rVV10 single point of a slab in our DFT code, 2 runs (89 atoms): 165 to 203 s each on 16 vCPUs (Intel Xeon).", "r²SCAN+rVV10 single point of a slab in our DFT code, 4 runs (32 to 57 atoms): 81 to 135 s each on 8 vCPUs (AMD EPYC, Intel Xeon).", "potentials and band edges of a bulk crystal in our DFT code, in r²SCAN+rVV10 (2 atoms): 4 s on 16 vCPUs (AMD EPYC).", "r²SCAN+rVV10 relaxation of a slab in our DFT code (89 atoms): 207 s on 16 vCPUs (Intel Xeon).", "r²SCAN+rVV10 relaxation of a slab in our DFT code, 2 runs (32 to 57 atoms): 173 to 233 s each on 8 vCPUs (Intel Xeon).", "HSE06 band edges of Si, at listed points and over the zone, in our DFT code (2 atoms): 7 s on 16 vCPUs (AMD EPYC)."]}